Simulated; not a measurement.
{"series": "Adsorption of RuCp2 on amorphous HfO₂, beyond DFT", "what_changes": "how the surface is ended", "about": "These values are gathered from the members' own records, and the series may have further members that aren't given here. A pair of members is compared in the methods that have both. The methods disagree on it if two put it in opposite orders, each by more than any stated margin, and it's otherwise too close to tell if one is within that margin. Signs are counted likewise. A percentage is null where the mean size is within the margin. Agreement between methods doesn't show that they're right.", "quantities": [{"quantity": "adsorption energy, in eV", "methods_and_checks": ["Plane-wave PAW DFT, with one adsorbate in a periodic slab's cell. A learned potential proposed the poses, r²SCAN+rVV10 relaxed the best, and the other functionals took its lowest structure, which they relaxed again on metals and left as it was elsewhere, so another form may be lower in them. Each value is for the lowest structure found in which the adsorbate stays whole, counted from the clean slab and the free adsorbate, and is negative for binding. A member that reacted in every start, or in effect in its lowest structure, is missing. Reactions weren't searched for and no barrier was calculated, so a member with no remark on a lower product may be only metastable too. Members can also differ in their cell, as each one's coverage shows, and unlike surfaces in their slab's thickness and in how fully they're ended. The methods beyond DFT are single points on r²SCAN+rVV10's structures. The RPA takes the whole slab and PBEsol's orbitals, and rSE adds renormalised single excitations. A CCSD(T)-corrected value is RPA+rSE's on the slab, or failing that r²SCAN+rVV10's, plus CCSD(T)'s difference from it on a capped cluster."], "members": [{"member": "amorphous HfO₂ with 6.7 F per nm²", "note": "0.8 per nm²; Ru bonded to the surface's Hf at 3.57 Å, reaching below the outermost atoms; counted from a metastable form of the clean slab; in r²SCAN+rVV10 its class is unchecked against measurements; in RPA+rSE its class is unchecked against measurements", "RPA+rSE": -1.07, "RPA": -0.82, "r²SCAN+rVV10": -1.1, "rev-vdW-DF2": -0.83, "RPBE-D3": -1.02, "HSE06-D3": -1.27, "ωB97M-V": -1.19}, {"member": "amorphous HfO₂ with 6.7 OH per nm²", "note": "0.8 per nm²; no bond to the surface, reaching below the outermost atoms; in r²SCAN+rVV10 its class is unchecked against measurements; in RPA+rSE its class is unchecked against measurements", "RPA+rSE": -1.01, "RPA": -0.79, "r²SCAN+rVV10": -1.05, "rev-vdW-DF2": -0.86, "RPBE-D3": -1.1, "HSE06-D3": -1.22, "ωB97M-V": -1.14}], "agreement": {"margin": 0.05, "all methods": {"on_each_member's_sign": {"agree": 2, "disagree": 0}, "on_each_pair's_order": {"agree": 0, "disagree": 1}}, "RPA against RPA+rSE": {"on_each_member's_sign": {"agree": 2, "disagree": 0}, "on_each_pair's_order": {"agree": 0, "disagree": 0, "too_close_to_tell": 1}, "mean_difference": 0.235, "mean_absolute_difference_as_percent_of_the_mean_size": 22.6, "mean_absolute_difference_in_changes_between_members_as_percent_of_their_mean_size": 50.0}, "r²SCAN+rVV10 against RPA+rSE": {"on_each_member's_sign": {"agree": 2, "disagree": 0}, "on_each_pair's_order": {"agree": 0, "disagree": 0, "too_close_to_tell": 1}, "mean_difference": -0.035, "mean_absolute_difference_as_percent_of_the_mean_size": 3.4, "mean_absolute_difference_in_changes_between_members_as_percent_of_their_mean_size": 16.7}, "rev-vdW-DF2 against RPA+rSE": {"on_each_member's_sign": {"agree": 2, "disagree": 0}, "on_each_pair's_order": {"agree": 0, "disagree": 0, "too_close_to_tell": 1}, "mean_difference": 0.195, "mean_absolute_difference_as_percent_of_the_mean_size": 18.8, "mean_absolute_difference_in_changes_between_members_as_percent_of_their_mean_size": 150.0}, "RPBE-D3 against RPA+rSE": {"on_each_member's_sign": {"agree": 2, "disagree": 0}, "on_each_pair's_order": {"agree": 0, "disagree": 1}, "mean_difference": -0.02, "mean_absolute_difference_as_percent_of_the_mean_size": 6.7, "mean_absolute_difference_in_changes_between_members_as_percent_of_their_mean_size": 233.3}, "HSE06-D3 against RPA+rSE": {"on_each_member's_sign": {"agree": 2, "disagree": 0}, "on_each_pair's_order": {"agree": 0, "disagree": 0, "too_close_to_tell": 1}, "mean_difference": -0.205, "mean_absolute_difference_as_percent_of_the_mean_size": 19.7, "mean_absolute_difference_in_changes_between_members_as_percent_of_their_mean_size": 16.7}, "ωB97M-V against RPA+rSE": {"on_each_member's_sign": {"agree": 2, "disagree": 0}, "on_each_pair's_order": {"agree": 0, "disagree": 0, "too_close_to_tell": 1}, "mean_difference": -0.125, "mean_absolute_difference_as_percent_of_the_mean_size": 12.0, "mean_absolute_difference_in_changes_between_members_as_percent_of_their_mean_size": 16.7}}}]}